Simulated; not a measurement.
{"material": "P4₂/nmc HfO₂(001) on I4/mmm SnF₄(001)", "family": "junctions of semiconductors and insulators", "design": {"substrate": "SnF4", "film": "HfO2 P4_2/nmc", "fit": 1}, "method": "One abrupt interface between two stoichiometric slabs in vacuum, at 0 K, with the film strained to the substrate. Indices are on the axes of each space group's standard setting. Each crystal was relaxed beforehand in r²SCAN+rVV10 in VASP. The learned potential PET-MAD ranked its faces and endings, and with D3 chose the arrangement, and but for magnetic metals and some other magnets set the film's thinning and inner displacements and each slab's far face, which DFT holds as they are. r²SCAN+rVV10 in our DFT code (PAW, 480 eV, dipole correction) relaxed up to 6 Å on each side of the interface, and the same atoms of each slab alone, for up to three pairs of endings. The values are those of the pair with the highest work of separation less the cost of its two cuts, which is the potential's less what the bare slabs gain in DFT. Band edges are those of the unstrained bulk crystals in HSE06, plus any spin–orbit shift from r²SCAN in VASP, lined up by the atoms' potentials in each slab's middle, and followed to the interface along any field there.", "check_against_measurements": {"summary": "The valence offsets were compared with published measurements on 103 pairs, whatever face was measured, and the conduction offsets on 40, many of them derived from measured gaps. They were 0.91 and 0.93 eV off (root mean square). Half of the valence offsets were within 0.38 eV, but 19 missed by over 1 eV, and the worst by 3.9 eV. Sorted afterwards, those with a face that is said to be made neutral by a partly filled plane, or with a warning of a field, did no better than predicting no change, and those with a gap of over 6 eV were about 1.2 eV off. The work and the dipole are unchecked. About a fifth of the library was added after this comparison: most of its magnets, ordered alloys and semimetals, every crystal of over 24 atoms, and those with Pr, Nd or a noble gas.", "properties": {"valence offset": {"bar": "missed, with a mean error in a change of 0.92 eV, against a bar of 0.35 and 1.76 for predicting no change", "least_change_taken_as_resolved": "0.95 eV"}, "conduction offset": {"bar": "missed, with a mean error in a change of 0.70 eV, against a bar of 0.35 and 1.42 for predicting no change", "least_change_taken_as_resolved": "0.95 eV"}}}, "known_limit": "Our DFT code often warns that a k-mesh, which is shifted off Γ, lacks the crystal's symmetry. For 107 bulk crystals with that warning, the HSE06 gaps were within 0.1 eV of VASP's. Its effect on the slabs is untested.", "warnings": ["Nothing tests how far the two crystals would react in time, or whether this interface could be grown. Other faces, endings or oxygen contents can give very different values."], "caution": "Some of these results are doubtful; see the notes after them.", "substrate": {"formula": "SnF4", "space_group": "I4/mmm", "lattice_lengths_A": [4.065, 4.065, 7.606], "face": "(001)", "cells_in_the_ending": 1, "outer_planes_before_relaxing": "F, SnF₂ at 1.9 Å", "on_the_relaxed_bare_face": "each element's outermost atom lies at a depth of 0.0 Å for F and 1.9 Å for Sn", "hse06_gap_eV": 5.54, "r2scan_rvv10_gap_without_spin_orbit_coupling_eV": 4.07, "spin_orbit_coupling_included": true, "bare_ionisation_energy_eV": 12.5, "bare_electron_affinity_eV": 6.96}, "film": {"formula": "HfO2", "space_group": "P4_2/nmc", "lattice_lengths_A": [3.564, 3.564, 5.152], "face": "(001)", "cells_in_the_ending": 1, "outer_planes_before_relaxing": "O, Hf at 1.0 Å, O at 2.1 Å, O at 2.6 Å", "on_the_relaxed_bare_face": "each element's outermost atom lies at a depth of 0.0 Å for O and 0.9 Å for Hf", "note": "The lattice lengths are the unstrained crystal's, and the bare levels the strained film's.", "hse06_gap_eV": 6.3, "r2scan_rvv10_gap_without_spin_orbit_coupling_eV": 5.16, "spin_orbit_coupling_included": true, "bare_ionisation_energy_eV": 8.94, "bare_electron_affinity_eV": 2.64}, "fit": "5 cells of HfO₂(001) on 4 of SnF₄(001), with [2-10] along [100], in 66.1 Å² and 205 atoms; the film is strained by +2.0% and +2.0% in the plane and −0.7% along its normal", "values": {"valence_offset_eV": 1.79, "conduction_offset_eV": 2.55, "work_of_separation_J_per_m2": 1.18, "shortest_distance_across_A": 2.02, "interface_dipole_eV": -1.77, "alignment": "staggered (type II), with the lower conduction edge in SnF₄ and the higher valence edge in HfO₂"}, "standard_errors": {}, "definitions": {"valence_offset_eV": "The film's valence edge less the substrate's.", "conduction_offset_eV": "The film's conduction edge less the substrate's.", "work_of_separation_J_per_m2": "The energy to part the interface into two relaxed slabs, with the film still strained.", "shortest_distance_across_A": "The shortest distance between an atom of the substrate and one of the film.", "interface_dipole_eV": "How far joining raises the film's levels against the substrate's, from where a common vacuum level puts them."}, "search": ["the learned potential PET-MAD, with D3's dispersion, relaxed 32 placings, and has a work of separation of 1.13 J/m² for this one", "SnF₄ ends, before relaxing and in one cell of its face, in F, SnF₂ at 1.9 Å", "HfO₂ ends, before relaxing and in one cell of its face, in O, Hf at 1.0 Å, O at 2.1 Å, O at 2.6 Å"], "other_endings": [], "bonding": "shortest distance across 2.02 Å (O–Sn, the film's atom first); contacts within 1.17 times their covalent radii and 0.7 Å of both atoms' shortest: O–Sn 4.5 per nm² at 2.02–2.09 Å, Hf–F 12.1 per nm² at 2.20–2.39 Å", "structure": {"cell_A": [[8.129, 0.0, 0.0], [0.0, 8.129, 0.0], [0.0, 0.0, 51.2]], "symbols": "F Sn F F F F Sn F F F F Sn F F F F Sn F F F F Sn F F F F Sn F F F F Sn F F F F Sn F F F F Sn F F F F Sn F F F F Sn F F F F Sn F F F F Sn F F F F Sn F F F F Sn F F F F Sn F F F F Sn F F F F Sn F F F F Sn F F F F Sn F F F O Hf O O Hf O O Hf O O Hf O O Hf O O Hf O O Hf O O Hf O O Hf O O Hf O O Hf O O Hf O O Hf O O Hf O O Hf O O Hf O O Hf O O Hf O O Hf O O Hf O O Hf O O Hf O O Hf O O Hf O O Hf O O Hf O O Hf O O Hf O O Hf O O Hf O O Hf O O Hf O O Hf O O Hf O O Hf O", "substrate_atoms": 100, "positions_from_the_learned_potential_A": [[8.12, 0.0, 6.9], [8.13, 8.13, 8.78], [8.13, 2.03, 8.76], [2.03, 8.13, 8.76], [4.06, 4.07, 10.67], [2.03, 2.03, 10.8], [2.03, 2.03, 12.69], [2.03, 0.0, 12.69], [0.0, 2.03, 12.69], [2.03, 2.03, 14.59], [0.0, 0.0, 14.59], [0.0, 0.0, 16.49], [0.0, 2.03, 16.49], [2.03, 0.0, 16.49], [4.06, 4.06, 18.39], [2.03, 2.03, 18.4], [2.03, 2.03, 20.3], [2.03, 0.0, 20.3], [0.0, 2.03, 20.3], [2.09, 2.05, 22.19], [0.12, 0.39, 22.85], [7.94, 0.17, 24.69], [7.61, 2.33, 24.57], [1.4, 1.14, 25.53], [4.17, 3.89, 26.2], [8.12, 4.07, 6.9], [8.13, 4.06, 8.78], [8.13, 6.09, 8.76], [2.03, 4.06, 8.76], [4.06, 0.0, 10.67], [2.03, 6.1, 10.8], [2.03, 6.1, 12.69], [2.03, 4.06, 12.69], [0.0, 6.1, 12.69], [2.03, 6.1, 14.59], [0.0, 4.06, 14.59], [0.0, 4.06, 16.49], [0.0, 6.1, 16.49], [2.03, 4.06, 16.49], [4.06, 8.13, 18.39], [2.03, 6.1, 18.4], [2.03, 6.1, 20.3], [2.03, 4.06, 20.3], [0.0, 6.1, 20.3], [2.04, 6.11, 22.19], [0.01, 4.06, 22.28], [8.04, 4.28, 24.14], [0.27, 6.29, 24.14], [1.93, 3.87, 24.3], [2.39, 6.91, 26.21], [4.05, 0.0, 6.9], [4.06, 8.13, 8.78], [4.06, 2.03, 8.76], [6.09, 8.13, 8.76], [8.13, 4.07, 10.67], [6.1, 2.03, 10.8], [6.1, 2.03, 12.69], [6.1, 0.0, 12.69], [4.06, 2.03, 12.69], [6.1, 2.03, 14.59], [4.06, 0.0, 14.59], [4.06, 0.0, 16.49], [4.06, 2.03, 16.49], [6.1, 0.0, 16.49], [8.13, 4.06, 18.39], [6.1, 2.03, 18.4], [6.1, 2.03, 20.3], [6.1, 0.0, 20.3], [4.06, 2.03, 20.3], [6.06, 2.02, 22.19], [3.14, 0.02, 23.86], [4.18, 7.87, 25.41], [4.46, 2.06, 24.48], [6.01, 7.7, 24.33], [7.69, 4.87, 25.98], [4.05, 4.07, 6.9], [4.06, 4.06, 8.78], [4.06, 6.09, 8.76], [6.09, 4.06, 8.76], [8.13, 0.0, 10.67], [6.1, 6.1, 10.8], [6.1, 6.1, 12.69], [6.1, 4.06, 12.69], [4.06, 6.1, 12.69], [6.1, 6.1, 14.59], [4.06, 4.06, 14.59], [4.06, 4.06, 16.49], [4.06, 6.1, 16.49], [6.1, 4.06, 16.49], [8.13, 8.13, 18.39], [6.1, 6.1, 18.4], [6.1, 6.1, 20.3], [6.1, 4.06, 20.3], [4.06, 6.1, 20.3], [6.12, 6.16, 22.19], [3.98, 4.03, 22.26], [4.02, 3.91, 24.14], [3.91, 5.84, 24.47], [6.02, 4.34, 24.11], [5.8, 0.74, 26.34], [6.2, 1.15, 44.3], [7.01, 7.65, 43.39], [0.51, 0.33, 42.49], [6.2, 1.15, 41.72], [7.82, 1.98, 40.78], [0.53, 0.36, 39.8], [6.23, 1.18, 39.17], [7.03, 7.68, 38.18], [0.53, 0.36, 37.17], [6.22, 1.17, 36.64], [7.85, 1.99, 35.62], [0.53, 0.36, 34.61], [6.22, 1.18, 34.08], [7.03, 7.68, 33.07], [0.61, 0.21, 32.02], [6.34, 1.06, 31.5], [8.01, 1.6, 30.36], [0.29, 7.96, 29.37], [5.98, 0.87, 28.89], [6.44, 7.24, 27.94], [8.01, 7.73, 26.64], [7.83, 6.03, 44.3], [0.51, 4.4, 43.39], [2.14, 5.21, 42.49], [7.83, 6.03, 41.72], [1.32, 6.85, 40.78], [2.16, 5.24, 39.8], [7.86, 6.06, 39.17], [0.53, 4.43, 38.18], [2.16, 5.24, 37.17], [7.85, 6.05, 36.64], [1.34, 6.87, 35.62], [2.16, 5.24, 34.61], [7.85, 6.05, 34.08], [0.53, 4.43, 33.07], [2.21, 5.11, 32.07], [7.91, 5.91, 31.41], [1.49, 6.61, 30.47], [1.98, 4.83, 29.53], [7.36, 5.58, 28.62], [0.02, 3.86, 27.87], [1.76, 4.38, 27.0], [2.95, 7.65, 44.3], [3.76, 6.03, 43.39], [5.39, 6.84, 42.49], [2.95, 7.66, 41.72], [4.57, 0.35, 40.78], [5.41, 6.87, 39.8], [2.98, 7.69, 39.17], [3.78, 6.05, 38.18], [5.41, 6.86, 37.17], [2.97, 7.68, 36.64], [4.59, 0.36, 35.62], [5.41, 6.87, 34.61], [2.97, 7.68, 34.08], [3.78, 6.05, 33.07], [5.45, 6.81, 32.11], [3.04, 7.49, 31.44], [4.72, 0.23, 30.56], [5.28, 6.63, 29.6], [2.57, 7.13, 28.71], [3.19, 5.39, 27.75], [4.87, 6.57, 26.86], [4.57, 4.4, 44.3], [5.39, 2.78, 43.39], [7.02, 3.59, 42.49], [4.58, 4.4, 41.72], [6.19, 5.23, 40.78], [7.04, 3.61, 39.8], [4.61, 4.43, 39.17], [5.41, 2.8, 38.18], [7.03, 3.61, 37.17], [4.6, 4.43, 36.64], [6.22, 5.24, 35.62], [7.04, 3.62, 34.61], [4.6, 4.43, 34.08], [5.41, 2.8, 33.07], [7.0, 3.67, 32.16], [4.63, 4.27, 31.46], [6.34, 5.01, 30.49], [7.16, 3.33, 29.7], [4.33, 4.02, 28.76], [4.91, 2.27, 27.77], [6.61, 2.95, 27.12], [1.32, 2.78, 44.3], [2.14, 1.15, 43.39], [3.76, 1.96, 42.49], [1.33, 2.78, 41.72], [2.94, 3.6, 40.78], [3.78, 1.99, 39.8], [1.35, 2.81, 39.17], [2.15, 1.18, 38.18], [3.78, 1.99, 37.17], [1.34, 2.8, 36.64], [2.97, 3.61, 35.62], [3.78, 1.99, 34.61], [1.34, 2.8, 34.08], [2.15, 1.18, 33.07], [3.85, 1.84, 32.08], [1.4, 2.55, 31.38], [3.1, 3.39, 30.48], [3.68, 1.69, 29.53], [0.98, 2.1, 28.51], [1.6, 0.41, 27.6], [3.46, 1.05, 26.9]], "relaxed_positions_A": [[8.12, 0.0, 6.9], [8.13, 8.13, 8.78], [8.13, 2.03, 8.76], [2.03, 8.13, 8.76], [4.06, 4.07, 10.67], [2.03, 2.03, 10.8], [2.03, 2.03, 12.69], [2.03, 0.0, 12.69], [0.0, 2.03, 12.69], [2.03, 2.03, 14.59], [0.0, 0.0, 14.59], [0.0, 0.0, 16.49], [0.0, 2.03, 16.49], [2.03, 0.0, 16.49], [4.06, 4.06, 18.39], [2.03, 2.03, 18.4], [2.03, 2.03, 20.3], [2.03, 0.0, 20.3], [0.0, 2.03, 20.3], [2.09, 2.05, 22.18], [0.12, 0.38, 22.84], [7.94, 0.17, 24.68], [7.64, 2.34, 24.54], [1.41, 1.12, 25.5], [4.18, 3.9, 26.18], [8.12, 4.07, 6.9], [8.13, 4.06, 8.78], [8.13, 6.09, 8.76], [2.03, 4.06, 8.76], [4.06, 0.0, 10.67], [2.03, 6.1, 10.8], [2.03, 6.1, 12.69], [2.03, 4.06, 12.69], [0.0, 6.1, 12.69], [2.03, 6.1, 14.59], [0.0, 4.06, 14.59], [0.0, 4.06, 16.49], [0.0, 6.1, 16.49], [2.03, 4.06, 16.49], [4.06, 8.13, 18.39], [2.03, 6.1, 18.4], [2.03, 6.1, 20.3], [2.03, 4.06, 20.3], [0.0, 6.1, 20.3], [2.05, 6.1, 22.18], [0.02, 4.09, 22.26], [8.07, 4.29, 24.13], [0.26, 6.3, 24.11], [1.95, 3.89, 24.27], [2.41, 6.9, 26.18], [4.05, 0.0, 6.9], [4.06, 8.13, 8.78], [4.06, 2.03, 8.76], [6.09, 8.13, 8.76], [8.13, 4.07, 10.67], [6.1, 2.03, 10.8], [6.1, 2.03, 12.69], [6.1, 0.0, 12.69], [4.06, 2.03, 12.69], [6.1, 2.03, 14.59], [4.06, 0.0, 14.59], [4.06, 0.0, 16.49], [4.06, 2.03, 16.49], [6.1, 0.0, 16.49], [8.13, 4.06, 18.39], [6.1, 2.03, 18.4], [6.1, 2.03, 20.3], [6.1, 0.0, 20.3], [4.06, 2.03, 20.3], [6.06, 2.02, 22.18], [3.21, 0.03, 23.84], [4.2, 7.84, 25.42], [4.49, 2.07, 24.45], [6.02, 7.7, 24.31], [7.67, 4.88, 25.96], [4.05, 4.07, 6.9], [4.06, 4.06, 8.78], [4.06, 6.09, 8.76], [6.09, 4.06, 8.76], [8.13, 0.0, 10.67], [6.1, 6.1, 10.8], [6.1, 6.1, 12.69], [6.1, 4.06, 12.69], [4.06, 6.1, 12.69], [6.1, 6.1, 14.59], [4.06, 4.06, 14.59], [4.06, 4.06, 16.49], [4.06, 6.1, 16.49], [6.1, 4.06, 16.49], [8.13, 8.13, 18.39], [6.1, 6.1, 18.4], [6.1, 6.1, 20.3], [6.1, 4.06, 20.3], [4.06, 6.1, 20.3], [6.11, 6.15, 22.17], [3.99, 4.02, 22.24], [4.04, 3.92, 24.13], [3.94, 5.85, 24.43], [6.04, 4.35, 24.07], [5.83, 0.72, 26.35], [6.13, 1.14, 44.26], [6.94, 7.65, 43.35], [0.44, 0.33, 42.45], [6.13, 1.14, 41.68], [7.74, 1.97, 40.73], [0.46, 0.35, 39.76], [6.16, 1.17, 39.13], [6.96, 7.67, 38.14], [0.46, 0.35, 37.12], [6.15, 1.17, 36.6], [7.77, 1.98, 35.58], [0.46, 0.36, 34.57], [6.15, 1.17, 34.04], [6.96, 7.67, 33.02], [0.55, 0.17, 31.97], [6.28, 1.03, 31.47], [7.94, 1.56, 30.32], [0.23, 7.92, 29.31], [5.97, 0.86, 28.89], [6.47, 7.24, 27.95], [8.03, 7.73, 26.61], [7.75, 6.02, 44.26], [0.44, 4.4, 43.35], [2.06, 5.2, 42.45], [7.76, 6.02, 41.68], [1.24, 6.85, 40.73], [2.08, 5.23, 39.76], [7.78, 6.05, 39.13], [0.45, 4.42, 38.14], [2.08, 5.23, 37.12], [7.77, 6.04, 36.6], [1.27, 6.86, 35.58], [2.08, 5.23, 34.57], [7.77, 6.05, 34.04], [0.45, 4.42, 33.02], [2.14, 5.09, 32.02], [7.85, 5.87, 31.37], [1.43, 6.57, 30.44], [1.93, 4.79, 29.48], [7.35, 5.56, 28.61], [0.03, 3.85, 27.85], [1.76, 4.37, 26.94], [2.87, 7.65, 44.26], [3.69, 6.02, 43.35], [5.32, 6.83, 42.45], [2.88, 7.65, 41.68], [4.49, 0.34, 40.73], [5.34, 6.86, 39.76], [2.91, 7.68, 39.13], [3.71, 6.05, 38.14], [5.33, 6.86, 37.12], [2.9, 7.67, 36.6], [4.52, 0.36, 35.58], [5.34, 6.86, 34.57], [2.9, 7.67, 34.04], [3.71, 6.05, 33.02], [5.39, 6.78, 32.06], [2.98, 7.45, 31.39], [4.67, 0.2, 30.53], [5.26, 6.61, 29.55], [2.54, 7.12, 28.69], [3.18, 5.38, 27.73], [4.88, 6.55, 26.85], [4.5, 4.39, 44.26], [5.31, 2.77, 43.35], [6.94, 3.58, 42.45], [4.5, 4.4, 41.68], [6.12, 5.22, 40.73], [6.96, 3.61, 39.76], [4.53, 4.43, 39.13], [5.33, 2.79, 38.14], [6.96, 3.61, 37.12], [4.52, 4.42, 36.6], [6.15, 5.23, 35.58], [6.96, 3.61, 34.57], [4.52, 4.42, 34.04], [5.33, 2.79, 33.02], [6.94, 3.64, 32.11], [4.57, 4.23, 31.41], [6.28, 4.97, 30.45], [7.11, 3.29, 29.65], [4.33, 4.0, 28.74], [4.92, 2.26, 27.75], [6.62, 2.95, 27.08], [1.25, 2.77, 44.26], [2.06, 1.14, 43.35], [3.69, 1.95, 42.45], [1.25, 2.77, 41.68], [2.87, 3.59, 40.73], [3.71, 1.98, 39.76], [1.28, 2.8, 39.13], [2.08, 1.17, 38.14], [3.71, 1.98, 37.12], [1.27, 2.79, 36.6], [2.89, 3.61, 35.58], [3.71, 1.98, 34.57], [1.27, 2.8, 34.04], [2.08, 1.17, 33.02], [3.78, 1.82, 32.02], [1.34, 2.51, 31.34], [3.04, 3.34, 30.44], [3.63, 1.65, 29.47], [0.96, 2.08, 28.49], [1.61, 0.41, 27.58], [3.48, 1.04, 26.86]], "largest_force_eV_per_A": 0.059}, "notes_on_the_results": {"warnings": ["The joined cell has rearranged, moving an atom of F in SnF₄ by 2.4 Å, and another search could end elsewhere.", "The crystals have begun to react or mix, and the values include that. These atoms have lost at least half of their shortest bonds to their own crystal, and are bonded to the other: 1 F of SnF₄ (from Sn to Hf)."]}, "run_times": ["structure search with the learned potential PET-MAD and D3 (205 atoms): 1,030 s on 16 vCPUs (AMD EPYC).", "r²SCAN+rVV10 potentials and edges of a bulk crystal in our DFT code, 2 runs (5 to 6 atoms): 4 to 5 s each on 16 vCPUs (AMD EPYC).", "HSE06 band edges of a bulk crystal in our DFT code, 2 runs (5 to 6 atoms): 6 to 7 s each on 16 vCPUs (AMD EPYC).", "r²SCAN+rVV10 relaxation of a slab in our DFT code, 3 runs (100 to 205 atoms): 111 to 1,043 s each on 16 vCPUs (Intel Xeon).", "r²SCAN+rVV10 single point of a slab in our DFT code (205 atoms): 286 s on 60 vCPUs (AMD EPYC).", "r²SCAN+rVV10 single point of a slab in our DFT code, 2 runs (100 to 105 atoms): 101 to 339 s each on 16 vCPUs (Intel Xeon)."]}